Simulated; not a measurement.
{"film": "amorphous Ga₂O₃", "defect": "an added N₂ molecule", "series": "N₂ molecules in amorphous Ga₂O₃, from site to site", "method": "Plane-wave PAW DFT in our DFT code, at the one k-point (¼, ¼, ¼) and at the film's own fixed lattice. r²SCAN found the structures, with the middle of a smooth cutoff at 330 eV in the searches and then at 540 eV. HSE06, DD-PBE0 and HISS are single points at those structures, at 510 eV. DD-PBE0 has 1/ε∞ = 0.307 of exact exchange, by the film's calculated ε∞, and HISS is a double range-separated hybrid. An even number of electrons was relaxed without spin, and then tested for a lower magnetic state in r²SCAN, but not in the hybrids. \"HSE06, relaxed\" is no single point, but has each structure converged again in HSE06. At each charge DFT relaxed starting structures about the site. Where a first round of those gave a form of the wanted sort, with an even number of electrons, a learned potential proposed more. The lowest form of that sort was taken, which needn't be the lowest in the cell. Where hops were searched, it then settled, step by step, into any lower minimum that it reaches with its charge kept, either over less than 0.2 eV or, if that minimum is no hop away, by a way no higher than its lowest hop. The film wasn't annealed about it. Only whole, neutral N₂ was searched. The first starts lay within about 3.5 Å of the chosen O, and were followed wherever they relaxed to. No dispersion correction was added, which would lower a molecule's energy in the film. Its turning and rattling are treated as harmonic vibrations, which is crude in a wide void. A formation energy counts from the free molecule at rest. The edges are from a 2×2×2 mesh through Γ. Electrons that spread over more than a quarter of the atoms are the band's, and give no value. Atoms' charges and spins, lengths and harmonic wavenumbers are r²SCAN's, the last with all but the defect's own atoms held. A free energy adds the ideal gases, those atoms' modes and an O₂'s spin states, less the chosen O's three modes for each O of the film that those atoms include or replace, and no other change in the film's vibrations or edges. To see whether the glass itself had relaxed, each of r²SCAN's forms was undone and relaxed, which can miss a gain. A form one hop away wasn't, and may include one. It's the end of a hop that was recorded, and others may end lower. In, Ga and Zn count as bonded to O, F or N within 2.65, 2.35 and 2.5 Å, and to Cl within 0.35 more. Two anions are bonded within 2.1 Å, or 2.3 with Cl. A metal's count of O leaves out an added O₂. Its bond to O is broken or made if it passes that length by 0.15 Å on both sides. Coordinates are in Å from the middle of the defect's anions, or from the O that has most of a lone hole, as are a form's distances to the chosen site and to other forms. The film's change leaves out any atom that is added or taken out, with its bonds.", "film's_making": "The film is modelled by 8 cubic, periodic and stoichiometric cells of 180 atoms, with no surface and no hydrogen of their own. A learned potential cooled each from a melt, at 10 K/ps from 1,900 to 700 K, at no pressure. r²SCAN relaxed the cells to zero pressure, though a cube keeps a shear stress of about 1 GPa, and aged them: it put a vacancy (neutral, and +2) or a proton at each O, or a hydride beside each metal atom, relaxed, undid that and relaxed again, and kept any form that was over 0.04 eV lower with no O–O or metal–metal bond. A wider search can still find lower ones. A sputtered or ALD film isn't made so, and its structure may differ.", "known_errors": "At 30 sites of ten such defects in three compositions, r²SCAN's search was repeated with up to twice the starts and other random shakes. Of their 55 forms, 51 kept their energy within 0.05 eV. The other four differed by 0.3 to 0.5 eV (20 to 35% of r²SCAN's mean gap), two each way, so a search can miss a lower form. In cells four times as large, relaxed again in r²SCAN at the lower cutoff and with no new search, 55 formation energies moved by 0.13 eV, and 39 levels by 0.12 (root mean squares; both about 9% of that gap). Those of charged added O, of two holes and of two trapped electrons moved by up to 0.5. At the same structures, 16 r²SCAN levels differed in VASP by 0.04 eV, and 47 formation energies by 0.08 (root mean squares; 3 and 6% of that gap).", "lab_check": "No energy or level of this defect in an amorphous film was compared with a measurement, so those and their trends with composition are unchecked.", "cell": {"atoms": "Ga72 O108", "side_Å": 12.87, "film's_density_g/cm³": 5.26}, "site": "cell 5, site 94, an O that was chosen beside its cell's widest void", "cell's_gap_eV": {"r²SCAN": 2.28, "HSE06": 3.43, "DD-PBE0": 4.73, "HISS": 4.48, "HSE06, relaxed": 3.5}, "charges": [{"charge": "0", "starting_structures": "27", "it_is": "an N₂ molecule", "bonds": ["N–N at 1.092 Å"], "its_anions": [{"atom": "N", "its_metals_(and_how_many_O_each_has)": "none", "Bader_charge_e": -0.02}, {"atom": "N", "its_metals_(and_how_many_O_each_has)": "none", "Bader_charge_e": -0.02}], "from_the_chosen_site_Å": 2.87, "film's_change": {"furthest_move": "O by 0.37 Å"}, "atoms_within_3.5_Å_xyz": "N 0.50 0.22 0.05; N -0.50 -0.22 -0.05; O 0.92 -2.13 -1.51; O 0.38 1.58 2.43; O -2.26 1.90 -0.11; O -1.29 -1.01 2.52; O 1.43 1.80 -1.97; O 1.50 -1.37 2.25; O -2.21 -0.59 -2.23; Ga 1.81 0.44 2.60; Ga -0.18 -3.29 -0.78; Ga -0.04 -2.40 2.41; Ga -2.81 1.06 -1.71", "its_own_atoms'_wavenumbers_cm⁻¹": [2418, 234, 197, 164, 114, 88], "formation_energy_eV": {"r²SCAN": 0.44, "HSE06": 0.72, "DD-PBE0": 0.67, "HISS": 0.58, "HSE06, relaxed": 0.72}, "to_add_for_a_free_energy_eV": {"against": "1 bar of N₂", "100 °C": 0.57}}], "note_on_the_runs": "A run of rough relaxations has up to four, with the time of all and the steps of the longest.", "run_times": ["rough r²SCAN relaxations of a search, in our DFT code, 8 runs (180 to 182 atoms): 191 to 1,440 s each on 4 vCPUs (AMD EPYC, Intel Xeon).", "relaxations with a learned potential, and not DFT (182 atoms): 7 s on one shared H100.", "r²SCAN relaxation and single point, in our DFT code (182 atoms): 182 s on 8 vCPUs (AMD EPYC).", "single points in HSE06, DD-PBE0, HISS, with the search for lower states, in our DFT code (182 atoms): 42 s on one H100.", "HSE06 relaxation and single point, in our DFT code (182 atoms): 38 s on one H100.", "r²SCAN force constants by finite differences, in our DFT code, 2 runs (180 to 182 atoms): 182 to 931 s each on 8 vCPUs (AMD EPYC, Intel Xeon).", "the molecule N₂ in each method, with its modes, in our DFT code (2 atoms): 323 s on 8 vCPUs (Intel Xeon).", "rough r²SCAN relaxations of a search, in our DFT code (180 atoms): 56 s on 8 vCPUs (AMD EPYC).", "r²SCAN relaxation and single point, in our DFT code (180 atoms): 20 s on one H200.", "single points in HSE06, DD-PBE0, HISS, with the search for lower states, in our DFT code (180 atoms): 40 s on one H200.", "HSE06 relaxation and single point, in our DFT code (180 atoms): 26 s on one H200.", "single points in r²SCAN, HSE06, DD-PBE0, HISS, with the search for lower states, in our DFT code (180 atoms): 137 s on one H200.", "single points in HSE06, with the search for lower states, in our DFT code (180 atoms): 42 s on one H200."]}